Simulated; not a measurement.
{"reaction": "MoO(NH2)2Cl2 + NH3 → MoO(NH2)3Cl + HCl", "what": "Protolysis in the gas: the NH2 of NH3 takes the place of Cl on Mo, and that leaves with its H.", "about": "One reaction of two uncharged molecules in the gas. The first is a precursor for atomic layer or chemical vapour deposition, a fragment of one or the product of its earlier exchanges, and the other a co-reactant, etchant, by-product or radical that it may meet. Such reactions run where doses overlap, and are only analogues of those on a surface. The reaction was listed by rule, so the same pair may react faster in another way, and its molecules may never have been made. Each is taken as a monomer, though some, such as BH3 and many of Al's, dimerise. Formulas show which atoms are joined, and no multiple bonds.", "method": {"program": "PySCF 2.15.1, in Gaussian basis sets with density fitting. Elements beyond Kr have scalar-relativistic core potentials, and lighter ones no relativity.", "search": "The learned potential OrbMol-v2 searched each molecule's shapes, conformers and spins. It sought the path from random guesses with the bonds half made, and by drawing the free molecules together, and followed each saddle down on both sides. Isomers of one complex are taken to interconvert freely.", "structures": "The lowest few forms of each molecule and the lowest path's saddles were relaxed in ωB97X-D3(BJ), in def2-TZVP with def2-SVP on C and H. So were that path's intermediates, and the reactants' complex and the deepest one where the potential binds them by over 34 kJ/mol, in one whole spin. That functional also gave the harmonic vibrations (by finite differences), the dipoles, the Mayer bond orders and the Hirshfeld charges, whose free atoms are spherical, spin-restricted Hartree–Fock ones.", "energies": "Single points on those structures in def2-TZVPD, with no counterpoise correction. ωB97M-V is the main method, and each molecule has the spin that is lowest in it. Open shells are unrestricted, and so is a singlet saddle, pair's complex or molecule with a partly filled d shell, where ωB97X-D3(BJ) finds that lower. Those states were tested for stability only in that functional, from which the others start. The d⁰ molecules of Cr, Ru and Os were tested too, unless a doubt says otherwise, but are taken as open shells only where all four functionals prefer that by 8 kJ/mol or more, since exact exchange favours it. Other singlet molecules are restricted and untested. r²SCAN has no exact exchange, and usually puts barriers too low. Spin–orbit coupling is left out, but for the levels of free O, OH and halogen atoms, which are from separate first-order PBE0 runs in our DFT code.", "CCSD(T)": "On restricted Hartree–Fock orbitals with a frozen core, in def2-TZVPP, plus MP2's change on going to def2-QZVPP. It isn't extrapolated to a complete basis. Transition metals' outer s and p shells, and the d shells of Ga to Br and In to I, are correlated in these valence bases with no counterpoise correction, which overbinds their saddles and complexes (by up to 26 kJ/mol, or 39%, in a few tests in MP2).", "thermal_terms": "Ideal gases at 1 bar, of rigid rotors with unscaled harmonic vibrations, each in one conformer. The entropy of modes under about 100 cm⁻¹ is damped by Grimme's formula. All the methods share these terms.", "rates": "Transition-state theory from the free reactants over each saddle, with Eckart's tunnelling. That is in series with their meeting, as hard spheres 5 Å across, and with the products' parting, by detailed balance with such a meeting (or for a single product, with its falling apart at kT/h). They're forward rates, in the limit of high pressure, with any complex in a steady state. An error of 10 kJ/mol changes one eightfold at 300 °C. The shared entropies' error can be tenfold too, and isn't in the spread."}, "known_errors": ["Against measurements on small molecules, ωB97M-V missed three of our five marks. Its reaction enthalpies are off by 7 kJ/mol on average (8%) in 27 cases with no transition metal, which passed, and by 20 (24%) in 14 with one, which missed. Its 16 rates of abstraction are off threefold on average, which passed. Its 12 other rates are off twentyfold, and their changes between like cases by 106%, which missed. The worst are its only two of transition metals: Ti(NMe2)4 with NH3 is ten million times too slow, for no known reason, and Fe(CO)4 with H2, which changes spin, 20,000 times too fast. Its 20 activation energies are off by 7 kJ/mol (42%), which missed. In that order CCSD(T), which lacks that Ti case, is off by 6%, 16%, elevenfold, eightfold and 21%. Four more cases have no calculated rate. Nearly all the rates are of silanes and germanes, and none is of Mo, W, Ru, Rh or Ir, nor of an exchange between centres, a silylation, an addition to an oxo or a transfer of O.", "In 47 random cases with a rate, most of them small, a separate search from other random starts gave one over ten times higher in 1 (2%), by 300,000 times, and over ten times lower in 2.", "DFT refines only the potential's lowest saddle for a stage, unless that fails. "], "molecules": {"MoO(NH2)2Cl2": {"spin": "singlet", "reacting_bonds": ["Mo–Cl 2.44 Å, order 0.91"], "charges_e": ["Mo +0.86"], "dipole_D": 3.71, "symmetry_number": 1}, "NH3": {"spin": "singlet", "reacting_bonds": ["H–N 1.01 Å, order 1.00"], "dipole_D": 1.7, "symmetry_number": 3}, "MoO(NH2)3Cl": {"spin": "singlet", "reacting_bonds": ["Mo–N 1.92 Å, order 1.17"], "charges_e": ["Mo +0.90"], "dipole_D": 2.7, "symmetry_number": 3}, "HCl": {"spin": "singlet", "reacting_bonds": ["H–Cl 1.28 Å, order 0.99"], "dipole_D": 1.26, "symmetry_number": 1}}, "reaction_enthalpy_at_298_K_kJ_mol": {"ωB97M-V": 29.8, "PW6B95-D3(BJ)": 39.8, "PBE0-D3(BJ)": 39.1, "r²SCAN-D4": 42.8, "CCSD(T)": 35.7, "range": "13.0 kJ/mol, 35% of their mean size", "signs": "agree"}, "of_which_zero_point_kJ_mol": -10.4, "reaction_entropy_at_298_K_J_mol_K": -12.1, "ωB97M-V_reaction_free_energy_at_1_bar_kJ_mol": {"100 °C": 34.1, "200 °C": 34.7, "300 °C": 35.0, "400 °C": 35.1}, "paths": [{"whole_spin": "singlet", "tries": 348, "path": "The lowest found. A lower one may exist.", "stages": [{"saddle_between": "the reactants' complex and an intermediate that of the reacting bonds has only the old H–N and the new Mo–N, by descents in DFT", "imaginary_mode_cm-1": "133i", "enthalpy_over_the_free_reactants_at_298_K_kJ_mol": {"ωB97M-V": 40.5, "PW6B95-D3(BJ)": 43.9, "PBE0-D3(BJ)": 34.0, "r²SCAN-D4": 36.5, "CCSD(T)": 45.8, "range": "11.8 kJ/mol, 29% of their mean size", "signs": "agree"}, "of_which_zero_point_kJ_mol": 7.3, "entropy_at_298_K_J_mol_K": -155.1, "parting": ["Mo–Cl 3.30 Å, order 0.28", "H–N 1.06 Å, order 0.83"], "forming": ["Mo–N 2.19 Å, order 0.63", "H–Cl 1.99 Å, order 0.25"], "charge_on_the_first_reactants_atoms_e": -0.2, "structure_Å": "Mo 0.00 0.00 0.00; Cl -1.38 1.32 1.46; Cl 2.64 -1.65 1.08; N -0.29 -1.72 0.66; H 0.58 -2.26 0.81; H -1.18 -2.18 0.78; N -1.47 0.31 -1.17; H -1.36 0.29 -2.17; H -2.36 0.68 -0.86; O 1.13 0.06 -1.21; N 1.48 1.05 1.22; H 1.11 1.43 2.08; H 2.15 0.26 1.38; H 1.96 1.79 0.70"}, {"saddle_between": "an intermediate that of the reacting bonds has only the old H–N and the new Mo–N and the products' complex, by descents in DFT", "imaginary_mode_cm-1": "342i", "enthalpy_over_the_free_reactants_at_298_K_kJ_mol": {"ωB97M-V": 38.4, "PW6B95-D3(BJ)": 41.0, "PBE0-D3(BJ)": 24.6, "r²SCAN-D4": 23.7, "CCSD(T)": 43.8, "range": "20.1 kJ/mol, 59% of their mean size", "signs": "agree"}, "of_which_zero_point_kJ_mol": -6.6, "entropy_at_298_K_J_mol_K": -146.7, "parting": ["Mo–Cl 3.91 Å, order 0.05", "H–N 1.46 Å, order 0.26"], "forming": ["Mo–N 2.06 Å, order 0.86", "H–Cl 1.44 Å, order 0.71"], "charge_on_the_first_reactants_atoms_e": -0.05, "structure_Å": "Mo 0.00 0.00 0.00; Cl 1.88 2.28 -2.56; Cl 1.44 -1.64 1.00; N -0.05 -0.22 -1.87; H 0.22 0.55 -2.48; H -0.31 -1.07 -2.34; N -1.31 -1.24 0.66; H -1.09 -2.14 1.07; H -2.24 -0.92 0.92; O -0.80 1.39 0.42; N 1.76 1.06 0.06; H 1.87 1.67 -1.26; H 2.61 0.53 0.24; H 1.75 1.87 0.68"}], "lowest_complexes_found": [{"what": "the reactants' complex", "enthalpy_over_the_free_reactants_at_298_K_kJ_mol": {"ωB97M-V": -64.1, "PW6B95-D3(BJ)": -60.4, "PBE0-D3(BJ)": -63.4, "r²SCAN-D4": -62.1, "range": "3.7 kJ/mol, 6% of their mean size", "signs": "agree"}, "entropy_at_298_K_J_mol_K": -138.4, "parting": ["Mo–Cl 2.48 Å, order 0.87", "H–N 1.02 Å, order 0.95"], "forming": ["Mo–N 2.29 Å, order 0.47", "H–Cl 2.63 Å, order 0.03"], "charge_on_the_first_reactants_atoms_e": -0.22}, {"what": "an intermediate that of the reacting bonds has only the old H–N and the new Mo–N", "enthalpy_over_the_free_reactants_at_298_K_kJ_mol": {"ωB97M-V": 2.1, "PW6B95-D3(BJ)": 8.9, "PBE0-D3(BJ)": -1.7, "r²SCAN-D4": 2.0, "range": "10.6 kJ/mol, of values near zero", "signs": "too near zero to tell"}, "entropy_at_298_K_J_mol_K": -147.5, "parting": ["Mo–Cl 3.77 Å, order 0.08", "H–N 1.04 Å, order 0.90"], "forming": ["Mo–N 2.37 Å, order 0.46", "H–Cl 2.11 Å, order 0.19"], "charge_on_the_first_reactants_atoms_e": -0.13}]}], "rates": {"°C": [100, 200, 300, 400], "log10_rate_constant_cm3_per_molecule_and_s": {"ωB97M-V": [-20.3, -18.9, -18.1, -17.4], "PW6B95-D3(BJ)": [-20.7, -19.3, -18.3, -17.7], "PBE0-D3(BJ)": [-19.3, -18.2, -17.4, -16.8], "r²SCAN-D4": [-19.7, -18.4, -17.6, -17.0], "CCSD(T)": [-21.0, -19.5, -18.5, -17.8], "range": [1.7, 1.3, 1.1, 1.0]}, "ωB97M-V_log10_chance_per_collision": [-11.0, -9.7, -8.9, -8.3], "ωB97M-V_limited_at_300_°C_by": "a saddle", "ωB97M-V_tunnelling_factor_at_the_highest_saddle": [1.1, 1.1, 1.0, 1.0]}, "doubts": ["Some of these results are doubtful; see the notes after them."], "notes_on_the_results": {"doubts": ["DFT didn't confirm the potential's lowest saddle for a stage of the singlet path, so the one given is from its next, which was up to 39 kJ/mol higher."]}, "run_times": ["search over shapes, conformers and spins, with the learned potential OrbMol-v2, 4 runs (2 to 12 atoms): 10 to 58 s each on 4 vCPUs (AMD EPYC, Intel Xeon).", "ωB97X-D3(BJ) relaxations and vibrations, and single points in four functionals, in PySCF, 2 runs (10 to 12 atoms): 708 to 957 s each on 8 vCPUs (AMD EPYC, Intel Xeon).", "ωB97X-D3(BJ) relaxations and vibrations, and single points in four functionals, in PySCF, 2 runs (2 to 4 atoms): 8 to 16 s each on 4 vCPUs (AMD EPYC).", "search for a reaction's path, with the learned potential OrbMol-v2, 2 runs (14 atoms): 447 to 904 s each on 16 vCPUs (AMD EPYC).", "ωB97X-D3(BJ) saddle search and vibrations, and single points in four functionals, in PySCF, 2 runs (14 atoms): 2,479 to 6,711 s each on 8 vCPUs (AMD EPYC).", "ωB97X-D3(BJ) relaxation of a complex, its vibrations, and single points in four functionals, in PySCF, 2 runs (14 atoms): 1,135 to 1,247 s each on 8 vCPUs (AMD EPYC).", "CCSD(T) in a triple-zeta basis, and MP2 in that and a quadruple-zeta one, in PySCF, 4 runs (10 to 14 atoms): 1,488 to 3,454 s each on 16 vCPUs (AMD EPYC).", "CCSD(T) in a triple-zeta basis, and MP2 in that and a quadruple-zeta one, in PySCF, 2 runs (2 to 4 atoms): 4 to 8 s each on 4 vCPUs (AMD EPYC)."]}